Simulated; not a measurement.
{"material": "R3m NiS(02-21) on P2₁3 RuSi(110)", "family": "metals on semiconductors and insulators", "design": {"substrate": "RuSi", "film": "NiS", "fit": 1}, "method": "One abrupt interface between two stoichiometric slabs in vacuum, at 0 K, with the film strained to the substrate. Indices are on the axes of each space group's standard setting. Each crystal was relaxed beforehand in r²SCAN+rVV10 in VASP. The learned potential PET-MAD ranked its faces and endings, and with D3 chose the arrangement, and but for magnetic metals and some other magnets set the film's thinning and inner displacements and each slab's far face, which DFT holds as they are. r²SCAN+rVV10 in our DFT code (PAW, 480 eV, dipole correction) relaxed up to 6 Å on each side of the interface, and the same atoms of each slab alone, for up to three pairs of endings. The values are those of the pair with the highest work of separation less the cost of its two cuts, which is the potential's less what the bare slabs gain in DFT. Band edges are those of the unstrained bulk crystals in HSE06, plus any spin–orbit shift from r²SCAN in VASP, lined up by the atoms' potentials in each slab's middle, and followed to the interface along any field there.", "check_against_measurements": {"summary": "The barriers were compared with published measurements on 249 pairs, whatever face was measured and with a pair's two barriers related by its measured gap, and were 0.45 eV off for electrons and 0.53 for holes (root mean square), with the largest misses on wide gaps. Their differences between two substrates under one metal beat predicting none, though for electrons only narrowly without the gaps of over 5 eV, but those between two metals on one substrate didn't: they were 0.44 eV off against 0.38, though 70% of those measured at 0.2 eV or more had the right sign. The works were compared with those of 62 pairs, mostly from liquid drops on ceramics or glass and then raised by 28% (the median by which the solid metals' calculated surface energies exceed their liquids' measured surface tensions), and were 0.76 J/m² too high on average, most of all on nitrides, SiC and diamond, and their differences were worse than predicting none (1.04 against 0.54 J/m²). The dipole is unchecked. Where two metals' barriers were calculated to differ by 0.65 eV or more, the measured difference was typically a third of that, so a ranking of metals is the calculation's, and may not hold in real contacts. The 25 electron barriers that were calculated at 0.6 eV or less, with 1.5 eV or more for holes, were 0.5 eV too low on average. About a fifth of the library was added after this comparison: most of its magnets, ordered alloys and semimetals, every crystal of over 24 atoms, and those with Pr, Nd or a noble gas. Eleven electron barriers with those metals, seven of them Cr's, were then 0.77 eV off, or 0.43 without Cr on BN, which was 2.2 eV too low. Three more were stopped unfinished.", "properties": {"electron barrier": {"bar": "missed, with an error in a change of substrate of 0.63 eV, against a bar of 0.40 and 1.31 for predicting no change", "least_change_taken_as_resolved": "0.65 eV"}, "hole barrier": {"bar": "missed, with an error in a change of substrate of 0.80 eV, against a bar of 0.40 and 1.71 for predicting no change", "least_change_taken_as_resolved": "0.8 eV"}}, "failed": {"a barrier's change between two metals on one substrate": "an error of 0.44 eV, against a bar of 0.40 and 0.38 for predicting no change", "work of separation": "an error in a change of 1.04 J/m², against a bar of 0.45 and 0.54 for predicting no change"}}, "warnings": ["Nothing tests whether the two crystals would react, or whether this interface could be grown. Other faces, endings or oxygen contents can give very different values."], "caution": "Some of these results are doubtful; see the notes after them.", "substrate": {"formula": "RuSi", "space_group": "P2_13", "lattice_lengths_A": [4.701, 4.701, 4.701], "face": "(110)", "cells_in_the_ending": 1, "outer_planes_before_relaxing": "Si, RuSi at 0.6 Å, Ru₂ at 1.4 Å, RuSi at 2.2 Å", "hse06_gap_eV": 0.7, "r2scan_rvv10_gap_without_spin_orbit_coupling_eV": 0.3, "spin_orbit_coupling_included": true, "bare_ionisation_energy_eV": 5.49, "bare_electron_affinity_eV": 4.8}, "film": {"formula": "NiS", "space_group": "R3m", "lattice_lengths_A": [9.471, 9.471, 3.118], "face": "(02-21)", "cells_in_the_ending": 1, "outer_planes_before_relaxing": "Ni, S₂ at 0.9 Å, Ni₂ at 1.2 Å, S at 1.7 Å", "note": "The lattice lengths are the unstrained crystal's, and the bare levels the strained film's.", "bare_work_function_eV": 5.35}, "fit": "2 cells of NiS(02-21) on 2 of RuSi(110), with [01-1-4] along [1-10], in 62.5 Å² and 172 atoms; the film is strained by −0.7% and −3.2% in the plane and +2.2% along its normal", "values": {"electron_barrier_eV": 0.39, "hole_barrier_eV": 0.3, "work_of_separation_J_per_m2": 2.15, "shortest_distance_across_A": 2.28, "interface_dipole_eV": 0.16}, "standard_errors": {}, "definitions": {"electron_barrier_eV": "The substrate's conduction edge less the Fermi level.", "hole_barrier_eV": "The Fermi level less the substrate's valence edge.", "work_of_separation_J_per_m2": "The energy to part the interface into two relaxed slabs, with the film still strained.", "shortest_distance_across_A": "The shortest distance between an atom of the substrate and one of the film.", "interface_dipole_eV": "How far joining raises the film's levels against the substrate's, from where a common vacuum level puts them."}, "search": ["the learned potential PET-MAD, with D3's dispersion, relaxed 32 placings, and has a work of separation of 2.45 J/m² for this one", "RuSi ends, before relaxing and in one cell of its face, in Si, RuSi at 0.6 Å, Ru₂ at 1.4 Å, RuSi at 2.2 Å", "NiS ends, before relaxing and in one cell of its face, in Ni, S₂ at 0.9 Å, Ni₂ at 1.2 Å, S at 1.7 Å"], "other_endings": [], "bonding": "shortest distance across 2.28 Å (Ni–Si, the film's atom first); contacts within 1.17 times their covalent radii and 0.7 Å of both atoms' shortest: Ni–Si 11.2 per nm² at 2.28–2.67 Å, S–Ru 8.0 per nm² at 2.35–2.59 Å, S–Si 1.6 per nm² at 2.42 Å, Ni–Ru 11.2 per nm² at 2.67–2.83 Å", "structure": {"cell_A": [[0.0, 6.648, 0.0], [-9.402, 0.0, 0.0], [0.0, 0.0, 48.0]], "symbols": "Si Ru Si Ru Ru Ru Si Si Si Ru Si Ru Ru Ru Si Si Si Ru Si Ru Ru Ru Si Si Si Ru Si Ru Ru Ru Si Si Si Ru Si Ru Ru Ru Si Si Si Ru Si Ru Ru Ru Si Si Si Ru Si Ru Ru Ru Si Si Si Ru Si Ru Ru Ru Si Si Si Ru Si Ru Ru Ru Si Si Si Ru Si Ru Ru Ru Si Si Si Ru Si Ru Ru Ru Si Si Si Ru Si Ru Ru Ru Si Si Si Ru Si Ru Ru Ru Si Si Si Ru Si Ru Ru Ru Si Si S Ni Ni S S Ni S Ni Ni S S Ni S Ni Ni S S Ni S Ni Ni S S Ni S Ni Ni S S Ni S Ni Ni S S Ni S Ni Ni S S Ni S Ni Ni S S Ni S Ni Ni S S Ni S Ni Ni S S Ni", "substrate_atoms": 112, "positions_from_the_learned_potential_A": [[-1.86, 3.23, 6.55], [-4.18, 2.63, 7.07], [-2.81, 0.64, 7.22], [-0.48, 0.1, 7.82], [-2.8, 5.0, 7.95], [-1.78, 2.42, 8.76], [-0.39, 4.45, 8.49], [-4.26, 1.73, 9.29], [-1.91, 6.61, 9.74], [-4.16, 5.86, 10.33], [-2.75, 3.95, 10.33], [-0.56, 3.34, 11.14], [-2.9, 1.66, 11.22], [-1.79, 5.78, 11.99], [-0.41, 1.08, 11.99], [-4.29, 4.99, 12.58], [-1.94, 3.32, 13.07], [-4.14, 2.53, 13.65], [-2.76, 0.58, 13.65], [-0.56, 0.0, 14.45], [-2.92, 4.99, 14.52], [-1.79, 2.46, 15.32], [-0.41, 4.4, 15.32], [-4.29, 1.66, 15.9], [-1.94, 0.0, 16.39], [-4.14, 5.85, 16.98], [-2.76, 3.91, 16.98], [-0.56, 3.32, 17.78], [-2.92, 1.66, 17.84], [-1.79, 5.78, 18.64], [-0.41, 1.08, 18.64], [-4.29, 4.99, 19.22], [-1.94, 3.32, 19.72], [-4.14, 2.53, 20.3], [-2.76, 0.58, 20.3], [-0.56, 0.0, 21.1], [-2.92, 4.99, 21.17], [-1.79, 2.46, 21.96], [-0.41, 4.4, 21.96], [-4.29, 1.66, 22.55], [-1.94, 0.0, 23.04], [-4.14, 5.85, 23.63], [-2.76, 3.91, 23.63], [-0.56, 3.33, 24.44], [-2.91, 1.66, 24.5], [-1.76, 5.79, 25.27], [-0.42, 1.08, 25.3], [-4.27, 5.01, 25.86], [-1.92, 3.28, 26.38], [-4.17, 2.64, 26.92], [-2.84, 0.61, 26.85], [-0.56, 0.01, 27.78], [-2.85, 5.0, 27.8], [-1.94, 2.26, 28.64], [-0.52, 4.29, 28.35], [-4.28, 1.73, 29.14], [-6.56, 3.23, 6.55], [-8.88, 2.63, 7.07], [-7.51, 0.64, 7.22], [-5.18, 0.1, 7.82], [-7.5, 5.0, 7.95], [-6.48, 2.42, 8.76], [-5.09, 4.45, 8.49], [-8.96, 1.73, 9.29], [-6.61, 6.61, 9.74], [-8.86, 5.86, 10.33], [-7.45, 3.95, 10.33], [-5.26, 3.34, 11.14], [-7.6, 1.66, 11.22], [-6.49, 5.78, 11.99], [-5.11, 1.08, 11.99], [-8.99, 4.99, 12.58], [-6.64, 3.32, 13.07], [-8.84, 2.53, 13.65], [-7.46, 0.58, 13.65], [-5.27, 0.0, 14.45], [-7.62, 4.99, 14.52], [-6.49, 2.46, 15.32], [-5.11, 4.4, 15.32], [-8.99, 1.66, 15.9], [-6.64, 0.0, 16.39], [-8.84, 5.85, 16.98], [-7.46, 3.91, 16.98], [-5.27, 3.32, 17.78], [-7.62, 1.66, 17.84], [-6.49, 5.78, 18.64], [-5.11, 1.08, 18.64], [-8.99, 4.99, 19.22], [-6.64, 3.32, 19.72], [-8.84, 2.53, 20.3], [-7.46, 0.58, 20.3], [-5.27, 0.0, 21.1], [-7.62, 4.99, 21.17], [-6.49, 2.46, 21.96], [-5.11, 4.4, 21.96], [-8.99, 1.66, 22.55], [-6.64, 0.0, 23.04], [-8.84, 5.85, 23.63], [-7.46, 3.91, 23.63], [-5.26, 3.31, 24.41], [-7.61, 1.66, 24.51], [-6.51, 5.73, 25.26], [-5.1, 1.06, 25.28], [-8.95, 5.01, 25.89], [-6.69, 3.34, 26.31], [-8.89, 2.55, 26.99], [-7.4, 0.63, 26.78], [-5.21, 0.08, 27.64], [-7.61, 5.0, 27.91], [-6.55, 2.46, 28.57], [-5.13, 4.46, 28.36], [-7.95, 0.43, 29.09], [-9.03, 1.18, 41.45], [-7.79, 6.24, 40.78], [-0.86, 6.24, 40.78], [-5.93, 0.69, 40.83], [-2.72, 0.69, 40.83], [-9.03, 2.74, 39.91], [-9.03, 6.12, 38.95], [-3.05, 1.07, 38.59], [-5.59, 1.07, 38.59], [-1.19, 2.2, 38.22], [-7.46, 2.2, 38.22], [-9.02, 0.92, 37.28], [-9.02, 4.36, 36.56], [-7.78, 2.63, 36.02], [-0.86, 2.62, 36.02], [-1.2, 0.4, 35.69], [-7.45, 0.4, 35.69], [-9.03, 5.76, 34.78], [-9.05, 2.57, 34.0], [-7.8, 0.82, 33.5], [-0.87, 0.8, 33.48], [-5.98, 2.05, 33.21], [-2.69, 1.93, 33.1], [-9.0, 3.98, 32.22], [-8.97, 0.77, 31.48], [-3.02, 2.5, 31.03], [-5.53, 2.43, 31.03], [-1.17, 3.51, 30.59], [-7.28, 3.6, 30.42], [-8.91, 2.33, 29.81], [-4.32, 4.51, 41.45], [-3.09, 2.92, 40.78], [-5.56, 2.92, 40.78], [-1.23, 4.01, 40.83], [-7.42, 4.01, 40.83], [-4.32, 6.07, 39.91], [-4.32, 2.8, 38.95], [-7.76, 4.4, 38.59], [-0.89, 4.4, 38.59], [-5.89, 5.52, 38.22], [-2.76, 5.52, 38.22], [-4.32, 4.25, 37.28], [-4.32, 1.04, 36.56], [-3.08, 5.95, 36.02], [-5.56, 5.95, 36.02], [-5.9, 3.72, 35.69], [-2.75, 3.73, 35.69], [-4.33, 2.45, 34.76], [-4.28, 5.91, 34.06], [-3.06, 4.16, 33.48], [-5.56, 4.21, 33.52], [-1.19, 5.26, 33.12], [-7.45, 5.24, 33.17], [-4.39, 0.76, 32.49], [-4.26, 4.21, 31.49], [-7.63, 5.72, 30.91], [-0.77, 5.67, 30.92], [-5.73, 0.19, 30.91], [-2.12, 6.61, 29.55], [-4.17, 5.82, 29.97]], "relaxed_positions_A": [[-1.86, 3.23, 6.55], [-4.18, 2.63, 7.07], [-2.81, 0.64, 7.22], [-0.48, 0.1, 7.82], [-2.8, 5.0, 7.95], [-1.78, 2.42, 8.76], [-0.39, 4.45, 8.49], [-4.26, 1.73, 9.29], [-1.91, 6.61, 9.74], [-4.16, 5.86, 10.33], [-2.75, 3.95, 10.33], [-0.56, 3.34, 11.14], [-2.9, 1.66, 11.22], [-1.79, 5.78, 11.99], [-0.41, 1.08, 11.99], [-4.29, 4.99, 12.58], [-1.94, 3.32, 13.07], [-4.14, 2.53, 13.65], [-2.76, 0.58, 13.65], [-0.56, 0.0, 14.45], [-2.92, 4.99, 14.52], [-1.79, 2.46, 15.32], [-0.41, 4.4, 15.32], [-4.29, 1.66, 15.9], [-1.94, 0.0, 16.39], [-4.14, 5.85, 16.98], [-2.76, 3.91, 16.98], [-0.56, 3.32, 17.78], [-2.92, 1.66, 17.84], [-1.79, 5.78, 18.64], [-0.41, 1.08, 18.64], [-4.29, 4.99, 19.22], [-1.94, 3.32, 19.72], [-4.14, 2.53, 20.3], [-2.76, 0.58, 20.3], [-0.56, 0.0, 21.1], [-2.92, 4.99, 21.17], [-1.79, 2.46, 21.96], [-0.41, 4.4, 21.96], [-4.29, 1.66, 22.55], [-1.94, 0.0, 23.04], [-4.14, 5.85, 23.63], [-2.76, 3.91, 23.63], [-0.55, 3.31, 24.44], [-2.92, 1.67, 24.49], [-1.79, 5.77, 25.25], [-0.41, 1.05, 25.31], [-4.29, 5.01, 25.87], [-1.91, 3.26, 26.39], [-4.17, 2.6, 26.93], [-2.84, 0.57, 26.87], [-0.57, -0.05, 27.72], [-2.85, 4.95, 27.78], [-1.93, 2.2, 28.63], [-0.5, 4.24, 28.4], [-4.28, 1.71, 29.19], [-6.56, 3.23, 6.55], [-8.88, 2.63, 7.07], [-7.51, 0.64, 7.22], [-5.18, 0.1, 7.82], [-7.5, 5.0, 7.95], [-6.48, 2.42, 8.76], [-5.09, 4.45, 8.49], [-8.96, 1.73, 9.29], [-6.61, 6.61, 9.74], [-8.86, 5.86, 10.33], [-7.45, 3.95, 10.33], [-5.26, 3.34, 11.14], [-7.6, 1.66, 11.22], [-6.49, 5.78, 11.99], [-5.11, 1.08, 11.99], [-8.99, 4.99, 12.58], [-6.64, 3.32, 13.07], [-8.84, 2.53, 13.65], [-7.46, 0.58, 13.65], [-5.27, 0.0, 14.45], [-7.62, 4.99, 14.52], [-6.49, 2.46, 15.32], [-5.11, 4.4, 15.32], [-8.99, 1.66, 15.9], [-6.64, 0.0, 16.39], [-8.84, 5.85, 16.98], [-7.46, 3.91, 16.98], [-5.27, 3.32, 17.78], [-7.62, 1.66, 17.84], [-6.49, 5.78, 18.64], [-5.11, 1.08, 18.64], [-8.99, 4.99, 19.22], [-6.64, 3.32, 19.72], [-8.84, 2.53, 20.3], [-7.46, 0.58, 20.3], [-5.27, 0.0, 21.1], [-7.62, 4.99, 21.17], [-6.49, 2.46, 21.96], [-5.11, 4.4, 21.96], [-8.99, 1.66, 22.55], [-6.64, 0.0, 23.04], [-8.84, 5.85, 23.63], [-7.46, 3.91, 23.63], [-5.27, 3.32, 24.42], [-7.61, 1.66, 24.5], [-6.5, 5.76, 25.24], [-5.1, 1.06, 25.3], [-8.97, 5.0, 25.89], [-6.65, 3.32, 26.36], [-8.88, 2.52, 26.99], [-7.41, 0.6, 26.84], [-5.2, 0.06, 27.65], [-7.6, 4.99, 27.86], [-6.53, 2.46, 28.62], [-5.12, 4.45, 28.42], [-8.09, 0.44, 29.15], [-9.01, 1.26, 41.54], [-7.78, 6.32, 40.87], [-0.85, 6.32, 40.87], [-5.92, 0.77, 40.92], [-2.71, 0.76, 40.92], [-9.01, 2.82, 40.01], [-9.01, 6.2, 39.05], [-3.04, 1.15, 38.69], [-5.58, 1.15, 38.68], [-1.18, 2.27, 38.31], [-7.45, 2.28, 38.31], [-9.01, 1.0, 37.37], [-9.01, 4.44, 36.65], [-7.77, 2.7, 36.11], [-0.85, 2.7, 36.11], [-1.19, 0.48, 35.78], [-7.44, 0.48, 35.78], [-9.01, 5.85, 34.88], [-9.03, 2.65, 34.06], [-7.79, 0.9, 33.57], [-0.87, 0.88, 33.57], [-5.96, 2.13, 33.27], [-2.67, 2.0, 33.14], [-8.96, 4.03, 32.28], [-8.98, 0.84, 31.5], [-3.01, 2.57, 31.05], [-5.5, 2.41, 31.09], [-1.16, 3.62, 30.64], [-7.27, 3.63, 30.51], [-8.94, 2.45, 29.81], [-4.31, 4.58, 41.54], [-3.08, 3.0, 40.87], [-5.55, 3.0, 40.87], [-1.22, 4.09, 40.92], [-7.41, 4.09, 40.92], [-4.31, 6.14, 40.01], [-4.31, 2.88, 39.05], [-7.74, 4.48, 38.69], [-0.88, 4.48, 38.68], [-5.88, 5.6, 38.31], [-2.75, 5.6, 38.31], [-4.31, 4.32, 37.37], [-4.31, 1.12, 36.65], [-3.07, 6.03, 36.11], [-5.55, 6.03, 36.11], [-5.89, 3.8, 35.78], [-2.73, 3.81, 35.78], [-4.31, 2.53, 34.86], [-4.25, 5.99, 34.13], [-3.05, 4.21, 33.58], [-5.54, 4.28, 33.62], [-1.16, 5.31, 33.26], [-7.43, 5.31, 33.25], [-4.37, 0.83, 32.58], [-4.28, 4.25, 31.58], [-7.62, 5.78, 31.0], [-0.82, 5.75, 31.13], [-5.69, 0.2, 31.01], [-2.07, 6.6, 29.61], [-4.16, 5.82, 29.99]], "largest_force_eV_per_A": 0.055}, "notes_on_the_results": {"known_limit": "The crystals have begun to react or mix, which the values include, where atoms have lost at least half of their shortest bonds to their own crystal and are bonded to the other: 1 S of NiS (from Ni to Ru). Against measurements of liquid metals on crystals with a gap, this method's works of separation did worse than predicting no change. They are those of ideal, clean faces, and can be many times the measured ones, above all on diamond, SiC and nitrides.", "warnings": ["Alone, the slab of RuSi has states deep in its gap, as a face that isn't fully reconstructed does. Its bare levels, the dipole and the work may therefore be far from a real surface's.", "The joined cell has rearranged, moving an atom of Si in RuSi by 1.5 Å and an atom of S in NiS by 1.3 Å, and another search could end elsewhere."]}, "run_times": ["structure search with the learned potential PET-MAD and D3 (172 atoms): 427 s on 16 vCPUs (AMD EPYC).", "r²SCAN+rVV10 potentials and edges of a bulk crystal in our DFT code (8 atoms): 6 s on 16 vCPUs (AMD EPYC).", "HSE06 band edges of a bulk crystal in our DFT code (8 atoms): 9 s on 16 vCPUs (AMD EPYC).", "r²SCAN+rVV10 relaxation of a slab in our DFT code, 3 runs (60 to 172 atoms): 68 to 925 s each on 16 vCPUs (AMD EPYC, Intel Xeon).", "r²SCAN+rVV10 single point of a slab in our DFT code (172 atoms): 303 s on 60 vCPUs (AMD EPYC).", "r²SCAN+rVV10 single point of a slab in our DFT code, 2 runs (60 to 112 atoms): 78 to 450 s each on 16 vCPUs (AMD EPYC, Intel Xeon)."]}